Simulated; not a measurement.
{"material": "Imm2 Cu₂SnTe₃(010) on I4₁/amd ZrSiO₄(100)", "family": "metals on semiconductors and insulators", "design": {"substrate": "ZrSiO4", "film": "Cu2SnTe3", "fit": 1}, "method": "One abrupt interface between two stoichiometric slabs in vacuum, at 0 K, with the film strained to the substrate. Indices are on the axes of each space group's standard setting. Each crystal was relaxed beforehand in r²SCAN+rVV10 in VASP. The learned potential PET-MAD ranked its faces and endings, and with D3 chose the arrangement, and but for magnetic metals and some other magnets set the film's thinning and inner displacements and each slab's far face, which DFT holds as they are. r²SCAN+rVV10 in our DFT code (PAW, 480 eV, dipole correction) relaxed up to 6 Å on each side of the interface, and the same atoms of each slab alone, for up to three pairs of endings. The values are those of the pair with the highest work of separation less the cost of its two cuts, which is the potential's less what the bare slabs gain in DFT. Band edges are those of the unstrained bulk crystals in HSE06, plus any spin–orbit shift from r²SCAN in VASP, lined up by the atoms' potentials in each slab's middle, and followed to the interface along any field there.", "check_against_measurements": {"summary": "The barriers were compared with published measurements on 249 pairs, whatever face was measured and with a pair's two barriers related by its measured gap, and were 0.45 eV off for electrons and 0.53 for holes (root mean square), with the largest misses on wide gaps. Their differences between two substrates under one metal beat predicting none, though for electrons only narrowly without the gaps of over 5 eV, but those between two metals on one substrate didn't: they were 0.44 eV off against 0.38, though 70% of those measured at 0.2 eV or more had the right sign. The works were compared with those of 62 pairs, mostly from liquid drops on ceramics or glass and then raised by 28% (the median by which the solid metals' calculated surface energies exceed their liquids' measured surface tensions), and were 0.76 J/m² too high on average, most of all on nitrides, SiC and diamond, and their differences were worse than predicting none (1.04 against 0.54 J/m²). The dipole is unchecked. Where two metals' barriers were calculated to differ by 0.65 eV or more, the measured difference was typically a third of that, so a ranking of metals is the calculation's, and may not hold in real contacts. The 25 electron barriers that were calculated at 0.6 eV or less, with 1.5 eV or more for holes, were 0.5 eV too low on average. About a fifth of the library was added after this comparison: most of its magnets, ordered alloys and semimetals, every crystal of over 24 atoms, and those with Pr, Nd or a noble gas. Eleven electron barriers with those metals, seven of them Cr's, were then 0.77 eV off, or 0.43 without Cr on BN, which was 2.2 eV too low. Three more were stopped unfinished.", "properties": {"electron barrier": {"bar": "missed, with an error in a change of substrate of 0.63 eV, against a bar of 0.40 and 1.31 for predicting no change", "least_change_taken_as_resolved": "0.65 eV"}, "hole barrier": {"bar": "missed, with an error in a change of substrate of 0.80 eV, against a bar of 0.40 and 1.71 for predicting no change", "least_change_taken_as_resolved": "0.8 eV"}}, "failed": {"a barrier's change between two metals on one substrate": "an error of 0.44 eV, against a bar of 0.40 and 0.38 for predicting no change", "work of separation": "an error in a change of 1.04 J/m², against a bar of 0.45 and 0.54 for predicting no change"}}, "known_limit": "Against measurements of liquid metals on crystals with a gap, this method's works of separation did worse than predicting no change. They are those of ideal, clean faces, and can be many times the measured ones, above all on diamond, SiC and nitrides.", "warnings": ["Nothing tests how far the two crystals would react in time, or whether this interface could be grown. Other faces, endings or oxygen contents can give very different values."], "caution": "Some of these results are doubtful; see the notes after them.", "substrate": {"formula": "ZrSiO4", "space_group": "I4_1/amd", "lattice_lengths_A": [6.605, 6.605, 5.99], "face": "(100)", "cells_in_the_ending": 1, "outer_planes_before_relaxing": "O₂, Zr₂Si₂O₄ at 1.2 Å, O₂ at 2.4 Å", "on_the_relaxed_bare_face": "each element's outermost atom lies at a depth of 0.0 Å for O, 1.1 Å for Si and 1.2 Å for Zr", "hse06_gap_eV": 6.49, "r2scan_rvv10_gap_without_spin_orbit_coupling_eV": 5.27, "spin_orbit_coupling_included": true, "bare_ionisation_energy_eV": 9.0, "bare_electron_affinity_eV": 2.51}, "film": {"formula": "Cu2SnTe3", "space_group": "Imm2", "lattice_lengths_A": [4.349, 12.919, 6.039], "face": "(010)", "cells_in_the_ending": 1, "outer_planes_before_relaxing": "CuTe, SnTe at 2.3 Å", "on_the_relaxed_bare_face": "each element's outermost atom lies at a depth of 0.0 Å for Te, 0.7 Å for Cu and 2.4 Å for Sn", "note": "The lattice lengths are the unstrained crystal's, and the bare levels the strained film's.", "bare_work_function_eV": 4.6}, "fit": "3 cells of Cu₂SnTe₃(010) on 2 of ZrSiO₄(100), with [001] along [001], in 79.1 Å² and 180 atoms; the film is strained by +1.2% and −0.8% in the plane and +0.2% along its normal", "values": {"electron_barrier_eV": 2.29, "hole_barrier_eV": 4.2, "work_of_separation_J_per_m2": 0.51, "shortest_distance_across_A": 1.97, "interface_dipole_eV": -0.2}, "standard_errors": {"electron_barrier_eV": 0.06, "hole_barrier_eV": 0.06, "interface_dipole_eV": 0.06}, "definitions": {"electron_barrier_eV": "The substrate's conduction edge less the Fermi level.", "hole_barrier_eV": "The Fermi level less the substrate's valence edge.", "work_of_separation_J_per_m2": "The energy to part the interface into two relaxed slabs, with the film still strained.", "shortest_distance_across_A": "The shortest distance between an atom of the substrate and one of the film.", "interface_dipole_eV": "How far joining raises the film's levels against the substrate's, from where a common vacuum level puts them.", "standard_errors": "Rough allowances for tied endings, a field in a slab, charge in r²SCAN's bands or a semimetal's gap on the k-mesh. They aren't statistical, and leave out the method's own error."}, "search": ["the learned potential PET-MAD, with D3's dispersion, relaxed 32 placings, and has a work of separation of 0.60 J/m² for this one", "ZrSiO₄ ends, before relaxing and in one cell of its face, in O₂, Zr₂Si₂O₄ at 1.2 Å, O₂ at 2.4 Å", "Cu₂SnTe₃ ends, before relaxing and in one cell of its face, in CuTe, SnTe at 2.3 Å"], "other_endings": [], "bonding": "shortest distance across 1.97 Å (Cu–O, the film's atom first); contacts within 1.17 times their covalent radii and 0.7 Å of both atoms' shortest: Cu–O 3.8 per nm² at 1.97–2.20 Å, Te–Zr 3.8 per nm² at 3.11–3.34 Å", "structure": {"cell_A": [[5.99, 0.0, 0.0], [0.0, 13.211, 0.0], [0.0, 0.0, 44.8]], "symbols": "O O Zr Zr Si Si O O O O O O O O Zr Zr Si Si O O O O O O O O Zr Zr Si Si O O O O O O O O Zr Zr Si Si O O O O O O O O Zr Zr Si Si O O O O O O O O Zr Zr Si Si O O O O O O O O Zr Zr Si Si O O O O O O O O Zr Zr Si Si O O O O O O O O Zr Zr Si Si O O O O O O O O Zr Zr Si Si O O O O O O O O Zr Zr Si Si O O O O O O O O Zr Zr Si Si O O O O O O Te Cu Sn Te Cu Te Te Cu Sn Te Cu Te Te Cu Sn Te Cu Te Te Cu Sn Te Cu Te Te Cu Sn Te Cu Te Te Cu Sn Te Cu Te", "substrate_atoms": 144, "positions_from_the_learned_potential_A": [[4.75, 3.3, 6.53], [5.73, 13.21, 6.53], [1.43, 13.21, 7.75], [3.07, 3.3, 7.75], [5.96, 3.3, 7.59], [4.52, 13.21, 7.59], [1.11, 2.11, 7.57], [3.39, 1.19, 7.57], [1.11, 4.49, 7.57], [3.39, 5.41, 7.57], [5.5, 13.21, 8.94], [4.98, 3.3, 8.94], [1.9, 13.21, 9.79], [2.59, 3.3, 9.79], [4.51, 3.3, 11.0], [5.97, 13.21, 11.0], [2.99, 13.21, 11.0], [1.51, 3.3, 11.0], [4.06, 5.38, 11.01], [0.44, 4.52, 11.01], [4.06, 1.22, 11.01], [0.44, 2.08, 11.01], [2.57, 3.3, 12.22], [1.92, 0.0, 12.22], [4.92, 3.3, 13.09], [5.57, 0.0, 13.09], [1.5, 0.0, 14.31], [2.99, 3.3, 14.31], [0.0, 3.3, 14.31], [4.49, 0.0, 14.31], [1.07, 2.08, 14.31], [3.42, 1.22, 14.31], [1.07, 4.52, 14.31], [3.42, 5.39, 14.31], [5.57, 0.0, 15.52], [4.92, 3.3, 15.52], [1.92, 0.0, 16.39], [2.57, 3.3, 16.39], [4.49, 3.3, 17.61], [0.0, 0.0, 17.61], [2.99, 0.0, 17.61], [1.5, 3.3, 17.61], [4.07, 5.39, 17.61], [0.42, 4.52, 17.61], [4.07, 1.22, 17.61], [0.42, 2.08, 17.61], [2.57, 3.3, 18.83], [1.92, 0.0, 18.83], [4.92, 3.3, 19.69], [5.57, 0.0, 19.69], [1.5, 0.0, 20.89], [2.99, 3.3, 20.89], [5.98, 3.3, 20.91], [4.5, 0.0, 20.91], [1.06, 2.09, 20.92], [3.43, 1.22, 20.91], [1.06, 4.52, 20.92], [3.42, 5.39, 20.91], [5.57, 0.0, 22.13], [4.9, 3.31, 22.13], [1.96, 0.0, 22.96], [2.57, 3.31, 23.0], [4.46, 3.3, 24.18], [0.04, 13.21, 24.18], [2.99, 0.0, 24.24], [1.5, 3.29, 24.23], [4.06, 5.41, 24.28], [0.42, 4.51, 24.18], [4.09, 1.21, 24.27], [0.38, 2.11, 24.24], [2.58, 3.23, 25.44], [1.8, 6.6, 25.39], [4.75, 9.91, 6.53], [5.73, 6.6, 6.53], [1.43, 6.6, 7.75], [3.07, 9.91, 7.75], [5.96, 9.91, 7.59], [4.52, 6.6, 7.59], [1.11, 8.72, 7.57], [3.39, 7.79, 7.57], [1.11, 11.1, 7.57], [3.39, 12.02, 7.57], [5.5, 6.6, 8.94], [4.98, 9.91, 8.94], [1.9, 6.6, 9.79], [2.59, 9.91, 9.79], [4.51, 9.91, 11.0], [5.97, 6.61, 11.0], [2.99, 6.6, 11.0], [1.51, 9.91, 11.0], [4.06, 11.99, 11.01], [0.44, 11.13, 11.01], [4.06, 7.83, 11.01], [0.44, 8.69, 11.01], [2.57, 9.91, 12.22], [1.92, 6.61, 12.22], [4.92, 9.91, 13.09], [5.57, 6.61, 13.09], [1.5, 6.61, 14.31], [2.99, 9.91, 14.31], [0.0, 9.91, 14.31], [4.49, 6.61, 14.31], [1.07, 8.69, 14.31], [3.42, 7.82, 14.31], [1.07, 11.13, 14.31], [3.42, 11.99, 14.31], [5.57, 6.61, 15.52], [4.92, 9.91, 15.52], [1.92, 6.61, 16.39], [2.57, 9.91, 16.39], [4.49, 9.91, 17.61], [0.0, 6.61, 17.61], [2.99, 6.61, 17.61], [1.5, 9.91, 17.61], [4.07, 11.99, 17.61], [0.42, 11.13, 17.61], [4.07, 7.82, 17.61], [0.42, 8.69, 17.61], [2.57, 9.91, 18.83], [1.92, 6.61, 18.83], [4.92, 9.91, 19.69], [5.57, 6.61, 19.69], [1.5, 6.61, 20.89], [2.98, 9.91, 20.89], [5.98, 9.91, 20.91], [4.49, 6.61, 20.89], [1.06, 8.69, 20.93], [3.42, 7.83, 20.91], [1.06, 11.12, 20.93], [3.43, 11.99, 20.91], [5.56, 6.61, 22.12], [4.89, 9.91, 22.14], [1.94, 6.6, 22.98], [2.56, 9.91, 23.0], [4.44, 9.91, 24.18], [0.01, 6.61, 24.13], [2.95, 6.6, 24.26], [1.5, 9.92, 24.24], [4.09, 12.0, 24.27], [0.37, 11.1, 24.24], [4.06, 7.81, 24.27], [0.41, 8.7, 24.18], [2.57, 9.99, 25.45], [1.86, 0.01, 25.37], [2.63, 6.54, 38.27], [3.65, 4.34, 37.58], [1.3, 6.54, 35.87], [5.47, 8.75, 35.83], [4.12, 8.74, 33.63], [2.81, 6.54, 33.52], [5.81, 8.72, 31.7], [1.19, 6.54, 31.52], [4.23, 4.36, 29.45], [2.4, 6.55, 29.25], [0.76, 6.58, 27.14], [5.68, 4.26, 27.13], [2.63, 10.94, 38.27], [3.65, 8.74, 37.58], [1.3, 10.94, 35.87], [5.47, 13.15, 35.83], [4.12, 13.14, 33.63], [2.81, 10.94, 33.52], [5.77, 13.15, 31.69], [1.1, 10.95, 31.6], [4.22, 8.74, 29.44], [2.51, 10.96, 29.43], [1.6, 10.69, 27.12], [5.68, 8.89, 27.13], [2.63, 2.14, 38.27], [3.65, 13.14, 37.58], [1.3, 2.14, 35.87], [5.47, 4.34, 35.83], [4.12, 4.34, 33.63], [2.81, 2.14, 33.52], [5.82, 4.37, 31.71], [1.1, 2.14, 31.59], [4.36, 13.13, 29.3], [2.53, 2.12, 29.42], [1.73, 2.65, 27.14], [0.2, 13.16, 27.29]], "relaxed_positions_A": [[4.75, 3.3, 6.53], [5.73, 13.21, 6.53], [1.43, 13.21, 7.75], [3.07, 3.3, 7.75], [5.96, 3.3, 7.59], [4.52, 13.21, 7.59], [1.11, 2.11, 7.57], [3.39, 1.19, 7.57], [1.11, 4.49, 7.57], [3.39, 5.41, 7.57], [5.5, 13.21, 8.94], [4.98, 3.3, 8.94], [1.9, 13.21, 9.79], [2.59, 3.3, 9.79], [4.51, 3.3, 11.0], [5.97, 13.21, 11.0], [2.99, 13.21, 11.0], [1.51, 3.3, 11.0], [4.06, 5.38, 11.01], [0.44, 4.52, 11.01], [4.06, 1.22, 11.01], [0.44, 2.08, 11.01], [2.57, 3.3, 12.22], [1.92, 0.0, 12.22], [4.92, 3.3, 13.09], [5.57, 0.0, 13.09], [1.5, 0.0, 14.31], [2.99, 3.3, 14.31], [0.0, 3.3, 14.31], [4.49, 0.0, 14.31], [1.07, 2.08, 14.31], [3.42, 1.22, 14.31], [1.07, 4.52, 14.31], [3.42, 5.39, 14.31], [5.57, 0.0, 15.52], [4.92, 3.3, 15.52], [1.92, 0.0, 16.39], [2.57, 3.3, 16.39], [4.49, 3.3, 17.61], [0.0, 0.0, 17.61], [2.99, 0.0, 17.61], [1.5, 3.3, 17.61], [4.07, 5.39, 17.61], [0.42, 4.52, 17.61], [4.07, 1.22, 17.61], [0.42, 2.08, 17.61], [2.57, 3.3, 18.83], [1.92, 0.0, 18.83], [4.92, 3.3, 19.69], [5.57, 0.0, 19.69], [1.5, 0.0, 20.91], [2.99, 3.3, 20.91], [5.98, 3.31, 20.92], [4.5, 0.0, 20.91], [1.07, 2.09, 20.92], [3.43, 1.22, 20.9], [1.07, 4.53, 20.91], [3.42, 5.39, 20.91], [5.57, 0.01, 22.13], [4.9, 3.31, 22.13], [1.97, 0.02, 22.96], [2.57, 3.3, 22.99], [4.46, 3.31, 24.2], [0.05, 13.22, 24.21], [2.99, 0.02, 24.25], [1.51, 3.31, 24.23], [4.07, 5.42, 24.27], [0.42, 4.53, 24.16], [4.1, 1.23, 24.28], [0.39, 2.13, 24.25], [2.61, 3.29, 25.42], [1.79, 6.6, 25.38], [4.75, 9.91, 6.53], [5.73, 6.6, 6.53], [1.43, 6.6, 7.75], [3.07, 9.91, 7.75], [5.96, 9.91, 7.59], [4.52, 6.6, 7.59], [1.11, 8.72, 7.57], [3.39, 7.79, 7.57], [1.11, 11.1, 7.57], [3.39, 12.02, 7.57], [5.5, 6.6, 8.94], [4.98, 9.91, 8.94], [1.9, 6.6, 9.79], [2.59, 9.91, 9.79], [4.51, 9.91, 11.0], [5.97, 6.61, 11.0], [2.99, 6.6, 11.0], [1.51, 9.91, 11.0], [4.06, 11.99, 11.01], [0.44, 11.13, 11.01], [4.06, 7.83, 11.01], [0.44, 8.69, 11.01], [2.57, 9.91, 12.22], [1.92, 6.61, 12.22], [4.92, 9.91, 13.09], [5.57, 6.61, 13.09], [1.5, 6.61, 14.31], [2.99, 9.91, 14.31], [0.0, 9.91, 14.31], [4.49, 6.61, 14.31], [1.07, 8.69, 14.31], [3.42, 7.82, 14.31], [1.07, 11.13, 14.31], [3.42, 11.99, 14.31], [5.57, 6.61, 15.52], [4.92, 9.91, 15.52], [1.92, 6.61, 16.39], [2.57, 9.91, 16.39], [4.49, 9.91, 17.61], [0.0, 6.61, 17.61], [2.99, 6.61, 17.61], [1.5, 9.91, 17.61], [4.07, 11.99, 17.61], [0.42, 11.13, 17.61], [4.07, 7.82, 17.61], [0.42, 8.69, 17.61], [2.57, 9.91, 18.83], [1.92, 6.61, 18.83], [4.92, 9.91, 19.69], [5.57, 6.61, 19.69], [1.5, 6.61, 20.91], [2.98, 9.92, 20.92], [5.98, 9.91, 20.93], [4.49, 6.61, 20.9], [1.06, 8.69, 20.92], [3.42, 7.83, 20.9], [1.06, 11.13, 20.93], [3.43, 11.99, 20.9], [5.57, 6.61, 22.12], [4.89, 9.91, 22.14], [1.94, 6.61, 22.97], [2.55, 9.92, 23.0], [4.43, 9.93, 24.22], [0.02, 6.62, 24.15], [2.96, 6.61, 24.26], [1.5, 9.93, 24.25], [4.09, 12.02, 24.26], [0.36, 11.11, 24.23], [4.05, 7.82, 24.25], [0.41, 8.7, 24.18], [2.57, 10.01, 25.45], [1.84, 0.03, 25.36], [2.57, 6.47, 38.27], [3.58, 4.26, 37.58], [1.24, 6.47, 35.87], [5.41, 8.67, 35.84], [4.06, 8.67, 33.63], [2.75, 6.46, 33.52], [5.77, 8.65, 31.74], [1.11, 6.48, 31.56], [4.17, 4.24, 29.49], [2.36, 6.47, 29.31], [0.87, 6.52, 27.19], [5.61, 4.27, 27.13], [2.57, 10.87, 38.27], [3.58, 8.67, 37.58], [1.24, 10.87, 35.87], [5.41, 13.07, 35.84], [4.06, 13.07, 33.63], [2.75, 10.87, 33.52], [5.72, 13.08, 31.71], [1.04, 10.88, 31.62], [4.2, 8.67, 29.47], [2.42, 10.84, 29.44], [1.36, 10.67, 27.17], [5.61, 8.78, 27.12], [2.57, 2.06, 38.27], [3.58, 13.07, 37.58], [1.24, 2.06, 35.87], [5.41, 4.27, 35.84], [4.06, 4.26, 33.63], [2.75, 2.06, 33.52], [5.78, 4.29, 31.74], [1.04, 2.06, 31.59], [4.26, 13.02, 29.34], [2.41, 2.04, 29.38], [1.77, 2.93, 27.17], [0.07, 13.04, 27.31]], "largest_force_eV_per_A": 0.055}, "notes_on_the_results": {"warnings": ["Cu₂SnTe₃ has few states at its Fermi level, which its faces, strain or doping can therefore move, and it's calculated without spin–orbit coupling. On this k-mesh its slab shows a gap of 0.12 eV, within which that level is unsure, and the standard errors allow half of it."]}, "run_times": ["structure search with the learned potential PET-MAD and D3 (180 atoms): 393 s on 16 vCPUs (AMD EPYC).", "r²SCAN+rVV10 potentials and edges of a bulk crystal in our DFT code (12 atoms): 5 s on 16 vCPUs (AMD EPYC).", "HSE06 band edges of a bulk crystal in our DFT code (12 atoms): 9 s on 16 vCPUs (AMD EPYC).", "r²SCAN+rVV10 relaxation of a slab in our DFT code, 3 runs (36 to 180 atoms): 119 to 1,403 s each on 16 vCPUs (Intel Xeon).", "r²SCAN+rVV10 single point of a slab in our DFT code, 2 runs (144 to 180 atoms): 125 to 1,002 s each on 60 vCPUs (AMD EPYC).", "r²SCAN+rVV10 single point of a slab in our DFT code (36 atoms): 195 s on 16 vCPUs (Intel Xeon)."]}